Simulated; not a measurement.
{"series": "Adsorption of CoCp(CO)2 on bixbyite Y₂O₃(111)", "what_changes": "how the surface is ended", "about": "These values are gathered from the members' own records, and the series may have further members that aren't given here. A pair of members is compared in the methods that have both. The methods disagree on it if two put it in opposite orders, each by more than any stated margin, and it's otherwise too close to tell if one is within that margin. Signs are counted likewise. A percentage is null where the mean size is within the margin. Agreement between methods doesn't show that they're right.", "quantities": [{"quantity": "adsorption energy, in eV", "methods_and_checks": ["Plane-wave PAW DFT, with one adsorbate in a periodic slab's cell. A learned potential proposed the poses, r²SCAN+rVV10 relaxed the best, and the other functionals took its lowest structure, which they relaxed again on metals and left as it was elsewhere, so another form may be lower in them. Each value is for the lowest structure found in which the adsorbate stays whole, counted from the clean slab and the free adsorbate, and is negative for binding. A member that reacted in every start, or in effect in its lowest structure, is missing. Reactions weren't searched for and no barrier was calculated, so a member with no remark on a lower product may be only metastable too. Members can also differ in their cell, as each one's coverage shows, and unlike surfaces in their slab's thickness and in how fully they're ended."], "members": [{"member": "bare bixbyite Y₂O₃(111)", "note": "0.5 per nm²; Co bonded to the surface's Y at 2.95 Å; its class is unchecked against measurements", "r²SCAN+rVV10": -2.02, "rev-vdW-DF2": -1.66, "RPBE-D3": -1.36, "HSE06-D3": -2.18, "ωB97M-V": -1.98}, {"member": "fluorinated bixbyite Y₂O₃(111), with 3.1 bridging F per nm²", "note": "0.5 per nm²; O bonded to the surface's Y at 2.35 Å; its class is unchecked against measurements", "r²SCAN+rVV10": -1.28, "rev-vdW-DF2": -0.94, "RPBE-D3": -0.53, "HSE06-D3": -1.35, "ωB97M-V": -1.13}, {"member": "hydroxylated bixbyite Y₂O₃(111), with 3.1 bridging OH per nm²", "note": "0.5 per nm²; O bonded to the surface's Y at 2.33 Å, with 1 Y–O and 1 O–H bonds of the slab opened; its class is unchecked against measurements", "r²SCAN+rVV10": -1.75, "rev-vdW-DF2": -1.4, "RPBE-D3": -1.09, "HSE06-D3": -1.88, "ωB97M-V": -1.61}], "agreement": {"margin": 0.05, "all methods": {"on_each_member's_sign": {"agree": 3, "disagree": 0}, "on_each_pair's_order": {"agree": 3, "disagree": 0}}, "rev-vdW-DF2 against r²SCAN+rVV10": {"on_each_member's_sign": {"agree": 3, "disagree": 0}, "on_each_pair's_order": {"agree": 3, "disagree": 0}, "mean_difference": 0.35, "mean_absolute_difference_as_percent_of_the_mean_size": 20.8, "mean_absolute_difference_in_changes_between_members_as_percent_of_their_mean_size": 2.7}, "RPBE-D3 against r²SCAN+rVV10": {"on_each_member's_sign": {"agree": 3, "disagree": 0}, "on_each_pair's_order": {"agree": 3, "disagree": 0}, "mean_difference": 0.69, "mean_absolute_difference_as_percent_of_the_mean_size": 41.0, "mean_absolute_difference_in_changes_between_members_as_percent_of_their_mean_size": 12.2}, "HSE06-D3 against r²SCAN+rVV10": {"on_each_member's_sign": {"agree": 3, "disagree": 0}, "on_each_pair's_order": {"agree": 3, "disagree": 0}, "mean_difference": -0.12, "mean_absolute_difference_as_percent_of_the_mean_size": 7.1, "mean_absolute_difference_in_changes_between_members_as_percent_of_their_mean_size": 12.2}, "ωB97M-V against r²SCAN+rVV10": {"on_each_member's_sign": {"agree": 3, "disagree": 0}, "on_each_pair's_order": {"agree": 3, "disagree": 0}, "mean_difference": 0.11, "mean_absolute_difference_as_percent_of_the_mean_size": 6.5, "mean_absolute_difference_in_changes_between_members_as_percent_of_their_mean_size": 14.9}}}]}